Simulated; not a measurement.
{"formula": "K2GaAsI6", "space_group": "R3", "property": "orbital make-up of the electronic states", "method": {"name": "r²SCAN+rVV10, with Löwdin's projections of the states", "program": "our DFT code", "known_error": "In our tests on 61 crystals, our DFT code and VASP agreed within 0.05 eV on a centre and 1 point on a share nine times in ten, but another choice of orbitals often changes a share by 10 to 60% of itself, and typically moves a centre by 0.1 eV, or by 0.3 for an early metal's d and 0.7 for a metal's p."}, "notes": ["Our DFT code projects the states on free atoms' orbitals, made orthogonal by Löwdin's method, and our own script averages over energy, so counts and shares are approximate.", "A shell's centre is the mean energy of the middle 80% of its filled states, over all its element's atoms, and its marks are the means around their 10% and 90% points. Its count includes its share of the bonds, so a formally empty shell has one too.", "Energies are from the valence-band top, and states are counted down to −17 eV. A shell may have gaps between its marks, so its centre is a mean and needn't be a level. Weight in a distant band can pull a mark far out, and the centre too.", "The shares of the highest filled and the lowest empty state are means over any states that are degenerate with them. Those within 0.3 eV can differ, since a flatter band nearby can outweigh that state.", "The rest of the states lies in shells that aren't named, such as most elements' outer s, or in no orbital, as between the atoms. Most metals' empty p shells aren't projected on, so their neighbours' counts and shares take in part of that weight.", "These states are calculated without spin–orbit coupling, which would split I 5p, and could mix or swap the make-up of the band edges.", "The remaining notes are on the crystal's structure and ground state.", "The ground state's two gaps alone don't show whether spin–orbit coupling has inverted the bands.", "With spin–orbit coupling a gap in r²SCAN+rVV10 is usually too narrow, unless the bands are inverted, so it needn't be nearer the real one than the gap without."], "caution": "Some of these results are doubtful; see the notes after them.", "values": {"filled_shells": {"K 3p": {"electrons_per_atom": 6.0, "centre_eV": -14.74, "lower_mark_eV": -14.8, "upper_mark_eV": -14.7}, "Ga 4s": {"electrons_per_atom": 1.8, "centre_eV": -4.88, "lower_mark_eV": -8.1, "upper_mark_eV": -1.0}, "Ga 4p": {"electrons_per_atom": 1.4, "centre_eV": null, "lower_mark_eV": null, "upper_mark_eV": -2.6}, "As 4s": {"electrons_per_atom": 2.0, "centre_eV": -11.52, "lower_mark_eV": -14.5, "upper_mark_eV": -4.2}, "As 4p": {"electrons_per_atom": 2.8, "centre_eV": null, "lower_mark_eV": null, "upper_mark_eV": -2.3}, "I 5p": {"electrons_per_atom": 5.3, "centre_eV": -3.0, "lower_mark_eV": -5.0, "upper_mark_eV": -2.0}}, "shares_within_0.3_eV_of_the_valence_band_top_percent": {"I 5p": 51, "Ga 4s": 29, "As 4p": 7, "As 4s": 6, "Ga 4p": 3, "the rest": 4}, "shares_within_0.3_eV_of_the_conduction_band_bottom_percent": {"As 4p": 44, "I 5p": 22, "Ga 4p": 21, "the rest": 12}, "shares_of_the_highest_filled_state_percent": {"I 5p": 56, "Ga 4s": 35, "As 4s": 7, "the rest": 2}, "shares_of_the_lowest_empty_state_percent": {"As 4p": 45, "Ga 4p": 26, "I 5p": 18, "the rest": 12}}, "structure": {"cell": {"a": 8.216, "c": 19.959}, "sites": [["K", "3a", 0, 0, 0], ["K", "3a", 0, 0, 0.496], ["Ga", "3a", 0, 0, 0.2313], ["As", "3a", 0, 0, 0.7292], ["I", "9b", 0.0116, 0.4366, 0.4752], ["I", "9b", 0.1004, 0.7546, 0.3104]], "relaxed_in": "r²SCAN+rVV10", "starting_structure": "a guess, made by putting other elements into a known structure and scaling its cell"}, "ground_state": {"method": "r²SCAN+rVV10", "program": "our DFT code", "energy_above_hull_meV_per_atom": 157, "magnetic_order": "none"}, "notes_on_the_results": {"notes": ["Part of Ga 4p lies far down, among the s bands, which pull its lower mark down to −13.4 eV, and can pull its centre too, which comes out at −5.84 eV, so neither is given as a value.", "Part of As 4p lies far down, among the s bands, which pull its lower mark down to −10.9 eV, and can pull its centre too, which comes out at −5.21 eV, so neither is given as a value.", "The highest energy at which K 3p holds most of the states is −14.71 eV, and the next band begins 0.05 eV above that.", "At the valence-band top the band is so light that few k-points lie near it, so the shares within 0.3 eV of it may be off by 10 points.", "The remaining notes are on the crystal's structure and ground state.", "The crystal's relaxation moved far from the starting structure.", "In r²SCAN+rVV10, a gap as narrow as this crystal's is often half the real one, or less."]}, "run_times": {"this_property": ["Our DFT code, r²SCAN+rVV10 single point with density of states (10 atoms, 5×5×5 k-mesh, 9×9×9 k-mesh for the density of states): 95 s on 16 vCPUs (Intel Xeon)."]}}